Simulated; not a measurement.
{"formula": "Ba7Ta2Nb4O21", "space_group": "R-3m", "property": "magnetic ground state among collinear orders", "method": {"name": "r²SCAN", "program": "dft", "known_error": "On oxides and halides that come out as metals without a U in our tests, it told rightly whether a magnet has a net moment or is an antiferromagnet in 25 of 44, and gave moments to 32 of 38 that have no magnetic order. Its competing phases and elements may have used any of our builds. Put on one zero, their energies agreed within 0.13 meV per atom in nine of ten, but about one magnetic run in fifty ended in another state."}, "notes": ["The moments are spins alone, and a site's is that within a sphere whose radius is about 0.4 of its atom's shortest bond.", "A label such as Nb1 counts that element's sites, in the structure's order.", "The values with spin–orbit coupling rest on a further run, with no atom moved and the spins started along c. All the others leave it out.", "Without a U, r²SCAN can turn an insulating oxide or halide with moments into a metal.", "r²SCAN can give a metal moments that are too large, or that the real one lacks, and can choose the wrong order."], "caution": "Some of these results are doubtful; see the notes after them.", "values": {"magnetic_order": "ferromagnetic", "kind_of_order_is_decided_in_this_method": false, "net_moment_μB_per_formula_unit": 0.72, "magnetisation_T": 0.017, "site_moments_μB": {"Nb1": 0.16}, "spin_polarisation_at_fermi_level_percent": -26, "with_spin_orbit": {"net_spin_moment_μB_per_formula_unit": 0.57}, "without_it_on_the_same_k_points": {"net_spin_moment_μB_per_formula_unit": 0.57}, "list_of_orders": [{"order": "spins opposed in all of the Nb1–Nb1 pairs at 14.62 Å (0.4 μB on Nb)", "energy_meV_per_magnetic_atom": -6.5}, {"order": "parallel spins", "energy_meV_per_magnetic_atom": 0}, {"order": "no moments", "energy_meV_per_magnetic_atom": 10.9}]}, "structure": {"cell": {"a": 5.805, "c": 49.665}, "sites": [["Ba", "3a", 0, 0, 0], ["Ba", "6c", 0, 0, 0.1498], ["Ba", "6c", 0, 0, 0.2355], ["Ba", "6c", 0, 0, 0.3819], ["Ta", "6c", 0, 0, 0.0722], ["Nb", "6c", 0, 0, 0.31], ["Nb", "6c", 0, 0, 0.4562], ["O", "9e", 0.5, 0, 0], ["O", "18h", 0.1634, 0.8366, 0.4731], ["O", "18h", 0.1644, 0.8356, 0.0931], ["O", "18h", 0.1642, 0.8358, 0.953]], "relaxed_in": "r²SCAN", "starting_structure": "a guess, made by putting other elements into another crystal's structure, and relaxing or resizing it with learned potentials"}, "ground_state": {"method": "r²SCAN", "program": "dft", "energy_above_hull_meV_per_atom": 5}, "notes_on_the_results": {"notes": ["By their coarse meshes of k-points, the list's energies can be several meV off.", "The polarisation is averaged over about 0.1 eV, and is negative since it favours the minority spin.", "The magnetic order is undecided, since the lowest states are too close to rank with confidence. One of them has opposed spins and no net moment, and the values are for another. The pairs that O bridges at over 140° are Nb–O–Nb at 4.08 Å (180°).", "This is the lowest state found from 15 collinear starts. The list's distances and energies, per magnetic atom, are from rougher runs with fewer k-points, on the structure relaxed from parallel spins. With the two compared states relaxed and with the full k-points, the best other state lies within 0.1 meV per magnetic atom of it. The atoms that count as magnetic here are half of the Nb.", "The ground state's Fermi level lies about 0.6 eV above a gap of about 2.6 eV, with 2 electrons between them for every 34 atoms. It isn't a half-metal: the minority spin has a gap of 2.96 eV, but the Fermi level lies 0.26 eV above it."]}}